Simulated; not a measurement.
{"formula": "Fr2Be3S4", "space_group": "Ibam", "property": "orbital make-up of the electronic states", "method": {"name": "r²SCAN, with Löwdin's projections of the states", "program": "our DFT code", "known_error": "In our tests on 61 crystals, our DFT code and VASP agreed within 0.05 eV on a centre and 1 point on a share nine times in ten, but another choice of orbitals often changes a share by 10 to 60% of itself, and typically moves a centre by 0.1 eV, or by 0.3 for an early metal's d and 0.7 for a metal's p."}, "notes": ["Our DFT code projects the states on free atoms' orbitals, made orthogonal by Löwdin's method, and our own script averages over energy, so counts and shares are approximate.", "A shell's centre is the mean energy of the middle 80% of its filled states, over all its element's atoms, and its marks are the means around their 10% and 90% points. Its count includes its share of the bonds, so a formally empty shell has one too.", "Energies are from the valence-band top, and states are counted down to −17 eV. A shell may have gaps between its marks, so its centre is a mean and needn't be a level. Weight in a distant band can pull a mark far out, and the centre too.", "The shares of the highest filled and the lowest empty state are means over any states that are degenerate with them. Those within 0.3 eV can differ, since a flatter band nearby can outweigh that state.", "The values leave out spin–orbit coupling.", "The remaining notes are on the crystal's structure and ground state.", "Nearly all the compounds of Fr from which the hull is built are copies of like elements' compounds, so a missing competing phase is likelier than usual.", "The gap in r²SCAN is typically 20 to 30% too narrow, by our tests."], "caution": "Some of these results are doubtful; see the notes after them.", "structure": {"cell": {"a": 5.408, "b": 10.66, "c": 14.108}, "sites": [["Fr", "8j", 0.2398, 0.3772, 0], ["Be", "4a", 0, 0, 0.25], ["Be", "8g", 0, 0.2646, 0.25], ["S", "16k", 0.2228, 0.1336, 0.1715]], "relaxed_in": "r²SCAN", "starting_structure": "a guess, made by putting other elements into another crystal's structure, with its cell estimated from like compounds, by learned potentials and a fit to DFT's volumes"}, "values": {"filled_shells": {"S 3p": {"electrons_per_atom": 4.8, "centre_eV": -1.77, "lower_mark_eV": -3.9, "upper_mark_eV": -0.3}}, "shares_within_0.3_eV_of_the_valence_band_top_percent": {"S 3p": 93, "the rest": 7}, "shares_within_0.3_eV_of_the_conduction_band_bottom_percent": {"S 3p": 5, "the rest": 95}, "shares_of_the_highest_filled_state_percent": {"S 3p": 94, "the rest": 6}, "shares_of_the_lowest_empty_state_percent": {"S 3p": 6, "the rest": 94}}, "ground_state": {"method": "r²SCAN", "program": "our DFT code", "energy_above_hull_meV_per_atom": 0, "magnetic_order": "none"}, "notes_on_the_results": {"notes": ["The rest of the states lies in shells that aren't named, such as most elements' outer s, or in no orbital, as between the atoms. At the conduction-band bottom it is so large that the named shells are a poor description. Most metals' empty p shells aren't projected on, so their neighbours' counts and shares take in part of that weight."]}, "run_times": {"this_property": ["Our DFT code, r²SCAN single point with density of states (18 atoms, 5×5×5 k-mesh, 12×12×12 k-mesh for the density of states): 53 s on 16 vCPUs (AMD EPYC)."]}}